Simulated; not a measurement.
{"material": "Pnma CuSbS₂(100) on R-3m RbDyO₂(10-14)", "family": "junctions of semiconductors and insulators", "design": {"substrate": "RbDyO2", "film": "CuSbS2", "fit": 1}, "method": "One abrupt interface between two stoichiometric slabs in vacuum, at 0 K, with the film strained to the substrate. Each crystal was relaxed beforehand in r²SCAN+rVV10 in VASP. The learned potential PET-MAD ranked its faces and endings, and with D3 chose the arrangement, and but for a ferromagnet set the film's thinning and inner displacements and each slab's far face, which DFT holds as they are. r²SCAN+rVV10 in our DFT code (PAW, 480 eV, dipole correction) relaxed up to 6 Å on each side of the interface, and the same atoms of each slab alone, for up to three pairs of endings. The values are those of the pair with the highest work of separation less what its two cuts cost in the potential. Band edges are those of the unstrained bulk crystals in HSE06, plus any spin–orbit shift from r²SCAN in VASP, lined up by the atoms' potentials in each slab's middle, and followed to the interface along any field there.", "check_against_measurements": {"summary": "The valence offsets were compared with published measurements on 103 pairs, whatever face was measured, and the conduction offsets on 40, many of them derived from measured gaps. They were 0.91 and 0.93 eV off (root mean square). Half of the valence offsets were within 0.38 eV, but 19 missed by over 1 eV, and the worst by 3.9 eV. Sorted afterwards, those with a face that is said to be made neutral by a partly filled plane, or with a warning of a field, did no better than predicting no change, and those with a gap of over 6 eV were about 1.2 eV off. The work and the dipole are unchecked. About a fifth of the library was added after this comparison: most of its magnets, ordered alloys and semimetals, every crystal of over 24 atoms, and those with Pr, Nd or a noble gas.", "properties": {"valence offset": {"bar": "missed, with a mean error in a change of 0.92 eV, against a bar of 0.35 and 1.76 for predicting no change", "least_change_taken_as_resolved": "0.95 eV"}, "conduction offset": {"bar": "missed, with a mean error in a change of 0.70 eV, against a bar of 0.35 and 1.42 for predicting no change", "least_change_taken_as_resolved": "0.95 eV"}}}, "known_limit": "Where our DFT code holds a lanthanide's 4f shell in the core, it uses pslibrary's PAW files with an added f projector. That projector was set by agreement with VASP, so a repeat in VASP isn't wholly independent.", "warnings": ["The 4f electrons of Dy are held in the core, as for a trivalent atom.", "Nothing tests whether the two crystals would react, or whether this interface could be grown. Other faces, endings or oxygen contents can give very different values."], "caution": "Some of these results are doubtful; see the notes after them.", "substrate": {"formula": "RbDyO2", "space_group": "R-3m", "lattice_lengths_A": [3.466, 3.466, 19.428], "face": "(10-14)", "cells_in_the_ending": 1, "outer_planes_before_relaxing": "RbDyO, O at 0.5 Å, RbDyO at 2.7 Å", "hse06_gap_eV": 5.04, "spin_orbit_coupling_included": true, "bare_ionisation_energy_eV": 4.73, "bare_electron_affinity_eV": -0.31}, "film": {"formula": "CuSbS2", "space_group": "Pnma", "lattice_lengths_A": [6.042, 3.769, 14.415], "face": "(100)", "cells_in_the_ending": 1, "outer_planes_before_relaxing": "S₂, Cu₂Sb₂ at 0.8 Å, S₂ at 1.5 Å", "hse06_gap_eV": 1.64, "spin_orbit_coupling_included": true, "bare_ionisation_energy_eV": 5.26, "bare_electron_affinity_eV": 3.62}, "fit": "2 cells of CuSbS₂(100) on 4 of RbDyO₂(10-14), with [010] along [20-2-1], in 105.6 Å² and 256 atoms; the film is strained by +1.0% and −3.8% in the plane and +1.0% along its normal", "values": {"valence_offset_eV": 1.45, "conduction_offset_eV": -1.95, "work_of_separation_J_per_m2": 0.61, "shortest_distance_across_A": 1.99, "interface_dipole_eV": 1.98, "alignment": "straddling (type I), with the lower conduction edge in CuSbS₂ and the higher valence edge in CuSbS₂"}, "standard_errors": {}, "definitions": {"valence_offset_eV": "The film's valence edge less the substrate's.", "conduction_offset_eV": "The film's conduction edge less the substrate's.", "work_of_separation_J_per_m2": "The energy to part the interface into two relaxed slabs, with the film still strained.", "shortest_distance_across_A": "The shortest distance between an atom of the substrate and one of the film.", "interface_dipole_eV": "How far joining raises the film's levels against the substrate's, from where a common vacuum level puts them."}, "search": ["the learned potential PET-MAD, with D3's dispersion, relaxed 32 placings, and has a work of separation of 0.67 J/m² for this one", "RbDyO₂ ends, before relaxing and in one cell of its face, in RbDyO, O at 0.5 Å, RbDyO at 2.7 Å", "CuSbS₂ ends, before relaxing and in one cell of its face, in S₂, Cu₂Sb₂ at 0.8 Å, S₂ at 1.5 Å", "the potential has no spin, and was given Y in place of Dy"], "other_endings": [], "bonding": "shortest distance across 1.99 Å (Sb–O, the film's atom first); contacts within 1.17 times their covalent radii and 0.7 Å of both atoms' shortest: Sb–O 0.9 per nm² at 1.99 Å, S–Dy 1.9 per nm² at 3.00–3.35 Å, S–Rb 3.8 per nm² at 3.12–3.77 Å, Sb–Dy 0.9 per nm² at 3.51 Å, Cu–Rb 0.9 per nm² at 3.65 Å, Sb–Rb 1.9 per nm² at 3.80–3.87 Å", "structure": {"cell_A": [[0.0, 7.613, 0.0], [-13.866, 0.0, 0.0], [0.0, 0.0, 57.6]], "symbols": "O Rb Dy O O Rb Dy O O Rb Dy O O Rb Dy O O Rb Dy O O Rb Dy O O Rb Dy O O Rb Dy O O Rb Dy O O Rb Dy O O Rb Dy O O Rb Dy O O Rb Dy O O Rb Dy O O Rb Dy O O Rb Dy O O Rb Dy O O Rb Dy O O Rb Dy O O Rb Dy O O Rb Dy O O Rb Dy O O Rb Dy O O Rb Dy O O Rb Dy O O Rb Dy O O Rb Dy O O Rb Dy O O Rb Dy O O Rb Dy O O Rb Dy O O Rb Dy O S S Sb Cu Cu Sb S S S S Sb Cu Cu Sb S S S S Sb Cu Cu Sb S S S S Sb Cu Cu Sb S S S S Sb Cu Cu Sb S S S S Sb Cu Cu Sb S S S S Sb Cu Cu Sb S S S S Sb Cu Cu Sb S S S S Sb Cu Cu Sb S S S S Sb Cu Cu Sb S S S S Sb Cu Cu Sb S S S S Sb Cu Cu Sb S S S S Sb Cu Cu Sb S S S S Sb Cu Cu Sb S S S S Sb Cu Cu Sb S S S S Sb Cu Cu Sb S S", "substrate_atoms": 128, "positions_from_the_learned_potential_A": [[-6.94, 6.51, 6.93], [-8.66, 4.13, 6.65], [-8.67, 0.28, 7.2], [-6.94, 1.85, 7.3], [-8.67, 0.47, 9.37], [-6.93, 5.7, 9.58], [-6.93, 2.0, 9.58], [-8.67, 3.46, 9.86], [-6.93, 2.03, 11.92], [-8.67, 7.33, 12.17], [-8.67, 3.53, 12.17], [-6.93, 5.03, 12.42], [-8.67, 3.61, 14.47], [-6.93, 1.3, 14.72], [-6.93, 5.11, 14.72], [-8.67, 6.61, 14.97], [-6.93, 5.19, 17.02], [-8.67, 2.88, 17.27], [-8.67, 6.68, 17.27], [-6.93, 0.57, 17.52], [-8.67, 6.76, 19.58], [-6.93, 4.46, 19.83], [-6.93, 0.65, 19.83], [-8.67, 2.15, 20.08], [-6.92, 0.72, 22.09], [-8.64, 6.08, 22.45], [-8.67, 2.18, 22.41], [-6.93, 3.71, 22.64], [-8.64, 2.31, 24.67], [-10.32, 0.02, 24.98], [-10.38, 3.85, 24.88], [-8.65, 5.25, 25.11], [-3.47, 6.51, 6.93], [-5.19, 4.13, 6.65], [-5.2, 0.28, 7.2], [-3.47, 1.85, 7.3], [-5.2, 0.47, 9.37], [-3.46, 5.7, 9.58], [-3.47, 2.0, 9.58], [-5.2, 3.46, 9.86], [-3.47, 2.03, 11.92], [-5.2, 7.33, 12.17], [-5.2, 3.53, 12.17], [-3.47, 5.03, 12.42], [-5.2, 3.61, 14.47], [-3.47, 1.3, 14.72], [-3.47, 5.11, 14.72], [-5.2, 6.61, 14.97], [-3.47, 5.19, 17.02], [-5.2, 2.88, 17.27], [-5.2, 6.68, 17.27], [-3.47, 0.57, 17.52], [-5.2, 6.76, 19.58], [-3.47, 4.46, 19.83], [-3.47, 0.65, 19.83], [-5.2, 2.15, 20.08], [-3.47, 0.71, 22.14], [-5.24, 6.07, 22.45], [-5.22, 2.17, 22.39], [-3.47, 3.74, 22.68], [-5.23, 2.29, 24.69], [-6.93, 7.53, 25.88], [-6.95, 3.84, 24.84], [-5.19, 5.22, 25.09], [-0.0, 6.51, 6.93], [-1.72, 4.13, 6.65], [-1.74, 0.28, 7.2], [-0.0, 1.85, 7.3], [-1.73, 0.47, 9.37], [-13.86, 5.7, 9.58], [-0.0, 2.0, 9.58], [-1.73, 3.46, 9.86], [-0.0, 2.03, 11.92], [-1.73, 7.33, 12.17], [-1.73, 3.53, 12.17], [-0.0, 5.03, 12.42], [-1.73, 3.61, 14.47], [-0.0, 1.3, 14.72], [-0.0, 5.11, 14.72], [-1.73, 6.61, 14.97], [-0.0, 5.19, 17.02], [-1.73, 2.88, 17.27], [-1.73, 6.68, 17.27], [-0.0, 0.57, 17.52], [-1.73, 6.76, 19.58], [-0.0, 4.46, 19.83], [-0.0, 0.65, 19.83], [-1.73, 2.15, 20.08], [-0.0, 0.72, 22.13], [-1.71, 6.09, 22.56], [-1.72, 2.2, 22.43], [-0.03, 3.71, 22.73], [-1.76, 2.32, 24.65], [-3.63, 0.14, 25.12], [-3.57, 3.75, 24.88], [-1.84, 5.12, 25.7], [-10.4, 6.51, 6.93], [-12.12, 4.13, 6.65], [-12.14, 0.28, 7.2], [-10.4, 1.85, 7.3], [-12.13, 0.47, 9.37], [-10.4, 5.7, 9.58], [-10.4, 2.0, 9.58], [-12.13, 3.46, 9.86], [-10.4, 2.03, 11.92], [-12.13, 7.33, 12.17], [-12.13, 3.53, 12.17], [-10.4, 5.03, 12.42], [-12.13, 3.61, 14.47], [-10.4, 1.3, 14.72], [-10.4, 5.11, 14.72], [-12.13, 6.61, 14.97], [-10.4, 5.19, 17.02], [-12.13, 2.88, 17.27], [-12.13, 6.68, 17.27], [-10.4, 0.57, 17.52], [-12.13, 6.76, 19.58], [-10.4, 4.46, 19.83], [-10.4, 0.65, 19.83], [-12.13, 2.15, 20.08], [-10.4, 0.72, 22.11], [-12.13, 6.02, 22.38], [-12.12, 2.21, 22.39], [-10.38, 3.69, 22.62], [-12.11, 2.27, 24.64], [-13.63, 0.03, 25.24], [-13.75, 3.68, 25.0], [-12.16, 5.16, 24.91], [-2.28, 3.41, 50.95], [-5.25, 1.55, 50.7], [-6.83, 3.45, 50.18], [-2.93, 1.51, 49.88], [-10.76, 3.46, 49.11], [-0.28, 1.0, 50.64], [-12.94, 3.21, 49.17], [-9.56, 1.55, 49.14], [-6.59, 3.44, 47.73], [-3.45, 1.54, 47.65], [-1.85, 3.45, 47.05], [-5.58, 1.54, 46.91], [-12.53, 3.45, 46.91], [-8.81, 1.55, 46.81], [-10.43, 3.45, 46.1], [-13.54, 1.54, 46.1], [-2.44, 3.47, 44.66], [-5.55, 1.53, 44.65], [-7.16, 3.41, 44.01], [-3.43, 1.55, 43.87], [-10.36, 3.45, 43.85], [-0.23, 1.5, 43.71], [-12.48, 3.43, 43.07], [-9.37, 1.56, 43.06], [-6.62, 3.41, 41.61], [-3.51, 1.54, 41.6], [-1.9, 3.47, 40.95], [-5.63, 1.51, 40.82], [-12.57, 3.41, 40.8], [-8.83, 1.57, 40.66], [-10.45, 3.45, 40.02], [-13.56, 1.5, 40.01], [-2.44, 3.47, 38.56], [-5.55, 1.53, 38.55], [-7.16, 3.41, 37.91], [-3.43, 1.55, 37.76], [-10.36, 3.45, 37.75], [-0.23, 1.5, 37.61], [-12.48, 3.43, 36.97], [-9.37, 1.56, 36.95], [-6.62, 3.41, 35.51], [-3.51, 1.54, 35.5], [-1.9, 3.47, 34.85], [-5.63, 1.51, 34.71], [-12.57, 3.41, 34.7], [-8.83, 1.57, 34.56], [-10.45, 3.45, 33.91], [-13.56, 1.5, 33.9], [-2.44, 3.4, 32.45], [-5.59, 1.49, 32.46], [-7.22, 3.37, 31.82], [-3.47, 1.51, 31.71], [-10.36, 3.44, 31.66], [-0.28, 1.59, 31.52], [-12.48, 3.47, 30.96], [-9.33, 1.55, 30.88], [-6.54, 3.37, 29.43], [-3.27, 0.92, 29.51], [-2.48, 2.5, 27.93], [-5.41, 1.47, 29.46], [-12.7, 3.61, 28.71], [-8.97, 1.65, 28.47], [-10.59, 3.5, 27.85], [-0.08, 1.94, 27.82], [-2.28, 7.21, 50.95], [-5.25, 5.35, 50.7], [-6.83, 7.26, 50.18], [-2.93, 5.32, 49.88], [-10.76, 7.27, 49.11], [-0.28, 4.8, 50.64], [-12.94, 7.02, 49.17], [-9.56, 5.35, 49.14], [-6.59, 7.25, 47.73], [-3.45, 5.35, 47.65], [-1.85, 7.25, 47.05], [-5.58, 5.34, 46.91], [-12.53, 7.26, 46.91], [-8.81, 5.36, 46.81], [-10.43, 7.26, 46.1], [-13.54, 5.34, 46.1], [-2.44, 7.27, 44.66], [-5.55, 5.33, 44.65], [-7.16, 7.22, 44.01], [-3.43, 5.36, 43.87], [-10.36, 7.26, 43.85], [-0.23, 5.3, 43.71], [-12.48, 7.24, 43.07], [-9.37, 5.36, 43.06], [-6.62, 7.21, 41.61], [-3.51, 5.35, 41.6], [-1.9, 7.27, 40.95], [-5.63, 5.32, 40.82], [-12.57, 7.22, 40.8], [-8.83, 5.38, 40.66], [-10.45, 7.25, 40.02], [-13.56, 5.31, 40.01], [-2.44, 7.27, 38.56], [-5.55, 5.33, 38.55], [-7.16, 7.22, 37.91], [-3.43, 5.36, 37.76], [-10.36, 7.26, 37.75], [-0.23, 5.3, 37.61], [-12.48, 7.24, 36.97], [-9.37, 5.36, 36.95], [-6.62, 7.21, 35.51], [-3.51, 5.35, 35.5], [-1.9, 7.27, 34.85], [-5.63, 5.32, 34.71], [-12.57, 7.22, 34.7], [-8.83, 5.38, 34.56], [-10.45, 7.25, 33.91], [-13.56, 5.31, 33.9], [-2.44, 7.21, 32.45], [-5.53, 5.29, 32.43], [-7.17, 7.14, 31.8], [-3.43, 5.29, 31.67], [-10.36, 7.25, 31.67], [-0.2, 5.4, 31.48], [-12.49, 7.34, 30.97], [-9.39, 5.34, 30.84], [-6.44, 7.06, 29.43], [-3.02, 4.69, 29.29], [-1.89, 6.08, 27.47], [-5.17, 5.19, 29.45], [-12.93, 0.1, 28.75], [-9.02, 5.46, 28.41], [-10.63, 7.41, 28.05], [-13.49, 5.62, 27.98]], "relaxed_positions_A": [[-6.94, 6.51, 6.93], [-8.66, 4.13, 6.65], [-8.67, 0.28, 7.2], [-6.94, 1.85, 7.3], [-8.67, 0.47, 9.37], [-6.93, 5.7, 9.58], [-6.93, 2.0, 9.58], [-8.67, 3.46, 9.86], [-6.93, 2.03, 11.92], [-8.67, 7.33, 12.17], [-8.67, 3.53, 12.17], [-6.93, 5.03, 12.42], [-8.67, 3.61, 14.47], [-6.93, 1.3, 14.72], [-6.93, 5.11, 14.72], [-8.67, 6.61, 14.97], [-6.93, 5.19, 17.02], [-8.67, 2.88, 17.27], [-8.67, 6.68, 17.27], [-6.93, 0.57, 17.52], [-8.67, 6.76, 19.58], [-6.93, 4.46, 19.83], [-6.93, 0.65, 19.83], [-8.67, 2.15, 20.08], [-6.92, 0.72, 22.11], [-8.64, 6.08, 22.42], [-8.67, 2.18, 22.4], [-6.94, 3.72, 22.64], [-8.64, 2.31, 24.66], [-10.35, 0.03, 24.94], [-10.39, 3.85, 24.84], [-8.66, 5.25, 25.14], [-3.47, 6.51, 6.93], [-5.19, 4.13, 6.65], [-5.2, 0.28, 7.2], [-3.47, 1.85, 7.3], [-5.2, 0.47, 9.37], [-3.46, 5.7, 9.58], [-3.47, 2.0, 9.58], [-5.2, 3.46, 9.86], [-3.47, 2.03, 11.92], [-5.2, 7.33, 12.17], [-5.2, 3.53, 12.17], [-3.47, 5.03, 12.42], [-5.2, 3.61, 14.47], [-3.47, 1.3, 14.72], [-3.47, 5.11, 14.72], [-5.2, 6.61, 14.97], [-3.47, 5.19, 17.02], [-5.2, 2.88, 17.27], [-5.2, 6.68, 17.27], [-3.47, 0.57, 17.52], [-5.2, 6.76, 19.58], [-3.47, 4.46, 19.83], [-3.47, 0.65, 19.83], [-5.2, 2.15, 20.08], [-3.47, 0.72, 22.15], [-5.24, 6.07, 22.4], [-5.23, 2.17, 22.37], [-3.48, 3.74, 22.67], [-5.23, 2.29, 24.68], [-6.94, 7.59, 25.69], [-6.96, 3.85, 24.81], [-5.2, 5.23, 25.04], [-0.0, 6.51, 6.93], [-1.72, 4.13, 6.65], [-1.74, 0.28, 7.2], [-0.0, 1.85, 7.3], [-1.73, 0.47, 9.37], [-13.86, 5.7, 9.58], [-0.0, 2.0, 9.58], [-1.73, 3.46, 9.86], [0.0, 2.03, 11.92], [-1.73, 7.33, 12.17], [-1.73, 3.53, 12.17], [0.0, 5.03, 12.42], [-1.73, 3.61, 14.47], [0.0, 1.3, 14.72], [0.0, 5.11, 14.72], [-1.73, 6.61, 14.97], [0.0, 5.19, 17.02], [-1.73, 2.88, 17.27], [-1.73, 6.68, 17.27], [0.0, 0.57, 17.52], [-1.73, 6.76, 19.58], [0.0, 4.46, 19.83], [0.0, 0.65, 19.83], [-1.73, 2.15, 20.08], [-0.0, 0.73, 22.14], [-1.71, 6.1, 22.48], [-1.72, 2.21, 22.41], [-0.03, 3.72, 22.73], [-1.77, 2.31, 24.63], [-3.62, 0.12, 25.04], [-3.58, 3.74, 24.84], [-1.87, 5.07, 25.74], [-10.4, 6.51, 6.93], [-12.12, 4.13, 6.65], [-12.14, 0.28, 7.2], [-10.4, 1.85, 7.3], [-12.13, 0.47, 9.37], [-10.4, 5.7, 9.58], [-10.4, 2.0, 9.58], [-12.13, 3.46, 9.86], [-10.4, 2.03, 11.92], [-12.13, 7.33, 12.17], [-12.13, 3.53, 12.17], [-10.4, 5.03, 12.42], [-12.13, 3.61, 14.47], [-10.4, 1.3, 14.72], [-10.4, 5.11, 14.72], [-12.13, 6.61, 14.97], [-10.4, 5.19, 17.02], [-12.13, 2.88, 17.27], [-12.13, 6.68, 17.27], [-10.4, 0.57, 17.52], [-12.13, 6.76, 19.58], [-10.4, 4.46, 19.83], [-10.4, 0.65, 19.83], [-12.13, 2.15, 20.08], [-10.41, 0.73, 22.12], [-12.13, 6.03, 22.35], [-12.12, 2.21, 22.37], [-10.37, 3.7, 22.61], [-12.11, 2.29, 24.63], [-13.66, 0.06, 25.16], [-13.74, 3.7, 24.96], [-12.15, 5.18, 24.87], [-2.28, 3.42, 50.97], [-5.24, 1.56, 50.71], [-6.82, 3.47, 50.19], [-2.93, 1.53, 49.9], [-10.75, 3.48, 49.12], [-0.28, 1.01, 50.65], [-12.94, 3.23, 49.18], [-9.55, 1.56, 49.15], [-6.58, 3.46, 47.74], [-3.45, 1.56, 47.66], [-1.85, 3.46, 47.06], [-5.58, 1.55, 46.93], [-12.52, 3.47, 46.92], [-8.81, 1.57, 46.82], [-10.42, 3.47, 46.11], [-13.53, 1.55, 46.11], [-2.44, 3.48, 44.67], [-5.54, 1.54, 44.66], [-7.16, 3.43, 44.02], [-3.43, 1.57, 43.88], [-10.35, 3.47, 43.86], [-0.22, 1.52, 43.72], [-12.47, 3.45, 43.08], [-9.37, 1.57, 43.07], [-6.62, 3.42, 41.62], [-3.51, 1.56, 41.61], [-1.9, 3.48, 40.97], [-5.63, 1.53, 40.83], [-12.56, 3.43, 40.82], [-8.83, 1.59, 40.67], [-10.44, 3.47, 40.03], [-13.55, 1.52, 40.02], [-2.44, 3.48, 38.57], [-5.54, 1.54, 38.56], [-7.16, 3.43, 37.92], [-3.43, 1.57, 37.78], [-10.35, 3.47, 37.76], [-0.22, 1.52, 37.62], [-12.47, 3.45, 36.98], [-9.37, 1.57, 36.97], [-6.62, 3.42, 35.52], [-3.51, 1.56, 35.51], [-1.9, 3.48, 34.86], [-5.63, 1.53, 34.73], [-12.56, 3.43, 34.71], [-8.83, 1.59, 34.57], [-10.44, 3.47, 33.93], [-13.55, 1.52, 33.92], [-2.44, 3.42, 32.46], [-5.61, 1.49, 32.47], [-7.22, 3.37, 31.78], [-3.51, 1.55, 31.72], [-10.36, 3.49, 31.67], [-0.28, 1.58, 31.52], [-12.49, 3.48, 30.95], [-9.32, 1.58, 30.86], [-6.5, 3.38, 29.41], [-3.2, 0.91, 29.55], [-2.46, 2.45, 27.9], [-5.33, 1.49, 29.46], [-12.68, 3.62, 28.69], [-8.94, 1.67, 28.44], [-10.58, 3.52, 27.82], [-0.04, 1.94, 27.8], [-2.28, 7.23, 50.97], [-5.24, 5.37, 50.71], [-6.82, 7.27, 50.19], [-2.93, 5.33, 49.9], [-10.75, 7.29, 49.12], [-0.28, 4.82, 50.65], [-12.94, 7.04, 49.18], [-9.55, 5.37, 49.15], [-6.58, 7.26, 47.74], [-3.45, 5.37, 47.66], [-1.85, 7.27, 47.06], [-5.58, 5.36, 46.93], [-12.52, 7.27, 46.92], [-8.81, 5.37, 46.82], [-10.42, 7.28, 46.11], [-13.53, 5.36, 46.11], [-2.44, 7.29, 44.67], [-5.54, 5.35, 44.66], [-7.16, 7.23, 44.02], [-3.43, 5.38, 43.88], [-10.35, 7.28, 43.86], [-0.22, 5.32, 43.72], [-12.47, 7.25, 43.08], [-9.37, 5.38, 43.07], [-6.62, 7.23, 41.62], [-3.51, 5.37, 41.61], [-1.9, 7.29, 40.97], [-5.63, 5.33, 40.83], [-12.56, 7.24, 40.82], [-8.83, 5.39, 40.67], [-10.44, 7.27, 40.03], [-13.55, 5.33, 40.02], [-2.44, 7.29, 38.57], [-5.54, 5.35, 38.56], [-7.16, 7.23, 37.92], [-3.43, 5.38, 37.78], [-10.35, 7.28, 37.76], [-0.22, 5.32, 37.62], [-12.47, 7.25, 36.98], [-9.37, 5.38, 36.97], [-6.62, 7.23, 35.52], [-3.51, 5.37, 35.51], [-1.9, 7.29, 34.86], [-5.63, 5.33, 34.73], [-12.56, 7.24, 34.71], [-8.83, 5.39, 34.57], [-10.44, 7.27, 33.93], [-13.55, 5.33, 33.92], [-2.45, 7.24, 32.48], [-5.52, 5.3, 32.44], [-7.18, 7.12, 31.75], [-3.42, 5.31, 31.66], [-10.34, 7.28, 31.66], [-0.21, 5.4, 31.5], [-12.49, 7.34, 30.96], [-9.37, 5.37, 30.8], [-6.42, 7.09, 29.4], [-2.99, 4.68, 29.23], [-1.87, 6.09, 27.45], [-5.13, 5.22, 29.39], [-12.88, 0.09, 28.73], [-8.99, 5.49, 28.34], [-10.61, 7.44, 28.04], [-13.47, 5.63, 27.92]], "largest_force_eV_per_A": 0.068}, "notes_on_the_results": {"warnings": ["Alone, the slab of CuSbS₂ has states deep in its gap, as a face that isn't fully reconstructed does. Its bare levels, the dipole and the work may therefore be far from a real surface's.", "The interface has rearranged, moving an atom of Sb in CuSbS₂ by 1.8 Å. The work includes that, and another search could end elsewhere."]}, "run_times": ["structure search with the learned potential PET-MAD and D3 (256 atoms): 603 s on 16 vCPUs (Intel Xeon).", "r²SCAN+rVV10 potentials and edges of a bulk crystal in our DFT code, 2 runs (4 to 16 atoms): 6 to 7 s each on 16 vCPUs (AMD EPYC).", "HSE06 band edges of a bulk crystal in our DFT code (4 atoms): 16 s on 16 vCPUs (AMD EPYC).", "HSE06 band edges of a bulk crystal in our DFT code (16 atoms): 11 s on 16 vCPUs (AMD EPYC).", "r²SCAN+rVV10 relaxation of a slab in our DFT code, 3 runs (128 to 256 atoms): 92 to 2,367 s each on 16 vCPUs (AMD EPYC, Intel Xeon).", "r²SCAN+rVV10 single point of a slab in our DFT code (256 atoms): 467 s on 60 vCPUs (Intel Xeon).", "r²SCAN+rVV10 single point of a slab in our DFT code, 2 runs (128 atoms): 107 to 186 s each on 16 vCPUs (AMD EPYC)."]}